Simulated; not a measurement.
{"material": "P2₁3 CoSi(100) on F-43m ZnSe(110)", "family": "metals on semiconductors and insulators", "design": {"substrate": "ZnSe", "film": "CoSi", "fit": 1}, "method": "One abrupt interface between two stoichiometric slabs in vacuum, at 0 K, with the film strained to the substrate. Indices are on the axes of each space group's standard setting. Each crystal was relaxed beforehand in r²SCAN+rVV10 in VASP. The learned potential PET-MAD ranked its faces and endings, and with D3 chose the arrangement, and but for magnetic metals and some other magnets set the film's thinning and inner displacements and each slab's far face, which DFT holds as they are. r²SCAN+rVV10 in our DFT code (PAW, 480 eV, dipole correction) relaxed up to 6 Å on each side of the interface, and the same atoms of each slab alone, for up to three pairs of endings. The values are those of the pair with the highest work of separation less the cost of its two cuts, which is the potential's less what the bare slabs gain in DFT. Band edges are those of the unstrained bulk crystals in HSE06, plus any spin–orbit shift from r²SCAN in VASP, lined up by the atoms' potentials in each slab's middle, and followed to the interface along any field there.", "check_against_measurements": {"summary": "The barriers were compared with published measurements on 249 pairs, whatever face was measured and with a pair's two barriers related by its measured gap, and were 0.45 eV off for electrons and 0.53 for holes (root mean square), with the largest misses on wide gaps. Their differences between two substrates under one metal beat predicting none, though for electrons only narrowly without the gaps of over 5 eV, but those between two metals on one substrate didn't: they were 0.44 eV off against 0.38, though 70% of those measured at 0.2 eV or more had the right sign. The works were compared with those of 62 pairs, mostly from liquid drops on ceramics or glass and then raised by 28% (the median by which the solid metals' calculated surface energies exceed their liquids' measured surface tensions), and were 0.76 J/m² too high on average, most of all on nitrides, SiC and diamond, and their differences were worse than predicting none (1.04 against 0.54 J/m²). The dipole is unchecked. Where two metals' barriers were calculated to differ by 0.65 eV or more, the measured difference was typically a third of that, so a ranking of metals is the calculation's, and may not hold in real contacts. The 25 electron barriers that were calculated at 0.6 eV or less, with 1.5 eV or more for holes, were 0.5 eV too low on average. About a fifth of the library was added after this comparison: most of its magnets, ordered alloys and semimetals, every crystal of over 24 atoms, and those with Pr, Nd or a noble gas. Eleven electron barriers with those metals, seven of them Cr's, were then 0.77 eV off, or 0.43 without Cr on BN, which was 2.2 eV too low. Three more were stopped unfinished.", "properties": {"electron barrier": {"bar": "missed, with an error in a change of substrate of 0.63 eV, against a bar of 0.40 and 1.31 for predicting no change", "least_change_taken_as_resolved": "0.65 eV"}, "hole barrier": {"bar": "missed, with an error in a change of substrate of 0.80 eV, against a bar of 0.40 and 1.71 for predicting no change", "least_change_taken_as_resolved": "0.8 eV"}}, "failed": {"a barrier's change between two metals on one substrate": "an error of 0.44 eV, against a bar of 0.40 and 0.38 for predicting no change", "work of separation": "an error in a change of 1.04 J/m², against a bar of 0.45 and 0.54 for predicting no change"}}, "known_limit": "Against measurements of liquid metals on crystals with a gap, this method's works of separation did worse than predicting no change. They are those of ideal, clean faces, and can be many times the measured ones, above all on diamond, SiC and nitrides. Our DFT code often warns that a k-mesh, which is shifted off Γ, lacks the crystal's symmetry. For 107 bulk crystals with that warning, the HSE06 gaps were within 0.1 eV of VASP's. Its effect on the slabs is untested.", "warnings": ["Nothing tests how far the two crystals would react in time, or whether this interface could be grown. Other faces, endings or oxygen contents can give very different values."], "substrate": {"formula": "ZnSe", "space_group": "F-43m", "lattice_lengths_A": [5.645, 5.645, 5.645], "face": "(110)", "cells_in_the_ending": 1, "outer_planes_before_relaxing": "ZnSe, ZnSe at 2.0 Å", "on_the_relaxed_bare_face": "each element's outermost atom lies at a depth of 0.0 Å for Se and 0.6 Å for Zn", "hse06_gap_eV": 2.34, "r2scan_rvv10_gap_without_spin_orbit_coupling_eV": 1.87, "spin_orbit_coupling_included": true, "bare_ionisation_energy_eV": 6.18, "bare_electron_affinity_eV": 3.84}, "film": {"formula": "CoSi", "space_group": "P2_13", "lattice_lengths_A": [4.376, 4.376, 4.376], "face": "(100)", "cells_in_the_ending": 1, "outer_planes_before_relaxing": "CoSi, CoSi at 0.9 Å, CoSi at 2.2 Å", "on_the_relaxed_bare_face": "each element's outermost atom lies at a depth of 0.0 Å for Si and 0.0 Å for Co", "note": "The lattice lengths are the unstrained crystal's, and the bare levels the strained film's.", "bare_work_function_eV": 4.54}, "fit": "6 cells of CoSi(100) on 5 of ZnSe(110), with [012] along [1-11], in 112.7 Å² and 244 atoms; the film is strained by +2.0% and −3.9% in the plane and +1.0% along its normal", "values": {"electron_barrier_eV": 1.06, "hole_barrier_eV": 1.29, "work_of_separation_J_per_m2": 0.97, "shortest_distance_across_A": 2.39, "interface_dipole_eV": -0.35}, "standard_errors": {}, "definitions": {"electron_barrier_eV": "The substrate's conduction edge less the Fermi level.", "hole_barrier_eV": "The Fermi level less the substrate's valence edge.", "work_of_separation_J_per_m2": "The energy to part the interface into two relaxed slabs, with the film still strained.", "shortest_distance_across_A": "The shortest distance between an atom of the substrate and one of the film.", "interface_dipole_eV": "How far joining raises the film's levels against the substrate's, from where a common vacuum level puts them."}, "search": ["the learned potential PET-MAD, with D3's dispersion, relaxed 32 placings, and has a work of separation of 1.07 J/m² for this one", "ZnSe ends, before relaxing and in one cell of its face, in ZnSe, ZnSe at 2.0 Å", "CoSi ends, before relaxing and in one cell of its face, in CoSi, CoSi at 0.9 Å, CoSi at 2.2 Å", "CoSi is chiral, and the search may have laid it in either hand"], "other_endings": [], "bonding": "shortest distance across 2.39 Å (Co–Se, the film's atom first); contacts within 1.17 times their covalent radii and 0.7 Å of both atoms' shortest: Co–Se 3.6 per nm² at 2.39–2.43 Å, Si–Se 2.7 per nm² at 2.40–2.61 Å, Co–Zn 4.4 per nm² at 2.43–2.59 Å, Si–Zn 3.6 per nm² at 2.50–2.69 Å", "structure": {"cell_A": [[-7.983, 5.645, 0.0], [-3.991, -11.289, 0.0], [0.0, 0.0, 46.08]], "symbols": "Zn Se Zn Se Zn Se Zn Se Zn Se Zn Se Zn Se Zn Se Zn Se Zn Se Zn Se Zn Se Zn Se Zn Se Zn Se Zn Se Zn Se Zn Se Zn Se Zn Se Zn Se Zn Se Zn Se Zn Se Zn Se Zn Se Zn Se Zn Se Zn Se Zn Se Zn Se Zn Se Zn Se Zn Se Zn Se Zn Se Zn Se Zn Se Zn Se Zn Se Zn Se Zn Se Zn Se Zn Se Zn Se Zn Se Zn Se Zn Se Zn Se Zn Se Co Si Si Co Co Si Si Co Co Si Si Co Co Si Si Co Co Si Si Co Co Si Si Co Co Si Si Co Co Si Si Co Co Si Si Co Co Si Si Co Co Si Si Co Co Si Si Co Co Si Si Co Co Si Si Co Co Si Si Co Co Si Si Co Co Si Si Co Co Si Si Co Co Si Si Co Co Si Si Co Co Si Si Co Co Si Si Co Co Si Si Co Co Si Si Co Co Si Si Co Co Si Si Co Co Si Si Co Co Si Si Co Co Si Si Co Co Si Si Co Co Si Si Co Co Si Si Co Co Si Si Co Co Si Si Co Co Si Si Co Co Si Si Co", "substrate_atoms": 100, "positions_from_the_learned_potential_A": [[-5.99, -2.41, 7.73], [-3.99, -1.29, 7.1], [-7.98, -5.66, 9.16], [-5.99, -4.24, 9.27], [-5.99, -2.81, 11.26], [-7.98, -1.39, 11.22], [-7.98, -5.64, 13.23], [-5.99, -4.23, 13.23], [-5.99, -2.82, 15.23], [-7.98, -1.41, 15.23], [-7.98, -5.64, 17.22], [-5.99, -4.23, 17.22], [-5.99, -2.82, 19.22], [-7.98, -1.41, 19.22], [-7.96, -5.66, 21.27], [-5.99, -4.18, 21.29], [-6.02, -2.61, 23.21], [-8.09, -1.37, 23.19], [-7.93, -6.36, 25.48], [-6.12, -4.24, 25.08], [-5.99, 3.24, 7.73], [-7.99, -6.93, 7.1], [-7.98, -0.01, 9.16], [-5.99, 1.41, 9.27], [-5.99, 2.83, 11.26], [-7.98, 4.25, 11.22], [-7.98, -0.0, 13.23], [-5.99, 1.41, 13.23], [-5.99, 2.82, 15.23], [-7.98, 4.23, 15.23], [-7.98, -0.0, 17.22], [-5.99, 1.41, 17.22], [-5.99, 2.82, 19.22], [-7.98, 4.23, 19.22], [-7.99, 0.03, 21.18], [-6.0, 1.41, 21.21], [-5.96, 2.72, 23.3], [-7.98, 4.09, 23.12], [-8.55, -0.03, 25.14], [-6.02, 0.98, 25.04], [-2.0, -2.41, 7.73], [-7.99, 4.36, 7.1], [-3.99, -5.66, 9.16], [-2.0, -4.24, 9.27], [-1.99, -2.81, 11.26], [-3.99, -1.39, 11.22], [-3.99, -5.64, 13.23], [-2.0, -4.23, 13.23], [-2.0, -2.82, 15.23], [-3.99, -1.41, 15.23], [-3.99, -5.64, 17.22], [-2.0, -4.23, 17.22], [-2.0, -2.82, 19.22], [-3.99, -1.41, 19.22], [-4.02, -5.64, 21.21], [-2.03, -4.25, 21.16], [-2.1, -2.74, 23.01], [-3.98, -1.26, 23.29], [-4.1, -5.6, 25.2], [-2.31, -3.97, 25.04], [-5.99, -8.05, 7.73], [-3.99, -6.93, 7.1], [-3.99, -0.01, 9.16], [-2.0, 1.41, 9.27], [-5.99, -8.46, 11.26], [-7.98, -7.04, 11.22], [-3.99, -0.0, 13.23], [-2.0, 1.41, 13.23], [-5.99, -8.47, 15.23], [-7.98, -7.06, 15.23], [-3.99, -0.0, 17.22], [-2.0, 1.41, 17.22], [-5.99, -8.47, 19.22], [-7.98, -7.06, 19.22], [-4.01, 0.02, 21.21], [-1.96, 1.35, 21.15], [-5.86, -8.47, 23.04], [-7.91, -7.22, 23.24], [-3.53, 0.02, 25.39], [-5.59, -9.73, 25.08], [-9.98, -2.41, 7.73], [-7.99, -1.29, 7.1], [-7.98, 5.63, 9.16], [-9.98, -4.24, 9.27], [-9.98, -2.81, 11.26], [-3.99, -7.04, 11.22], [0.0, 0.0, 13.23], [-9.98, -4.23, 13.23], [-9.98, -2.82, 15.23], [-3.99, -7.06, 15.23], [0.0, 0.0, 17.22], [-9.98, -4.23, 17.22], [-9.98, -2.82, 19.22], [-3.99, -7.06, 19.22], [-7.94, 5.6, 21.21], [-9.97, -4.26, 21.2], [-9.99, -2.85, 23.18], [-3.95, -7.03, 23.22], [-7.95, 5.36, 25.16], [-9.87, -4.68, 24.82], [-8.85, -3.41, 38.92], [-11.2, -3.64, 38.98], [-9.82, -1.51, 38.28], [-10.24, -5.5, 38.07], [-10.42, -3.2, 36.79], [-4.08, -10.56, 36.82], [-9.43, -5.13, 35.98], [-5.0, -8.7, 35.9], [-8.84, -3.43, 34.64], [-11.18, -3.6, 34.6], [-9.82, -1.49, 33.78], [-10.25, -5.47, 33.73], [-10.4, -3.2, 32.44], [-4.07, -10.55, 32.4], [-9.43, -5.14, 31.58], [-5.01, -8.69, 31.52], [-8.83, -3.43, 30.28], [-11.18, -3.6, 30.22], [-9.81, -1.47, 29.4], [-10.22, -5.44, 29.37], [-10.4, -3.19, 28.14], [-4.07, -10.52, 27.99], [-9.39, -4.99, 27.13], [-5.06, -8.68, 27.16], [-6.85, 2.24, 38.92], [-9.2, 2.0, 38.98], [-7.83, 4.13, 38.28], [-8.24, 0.15, 38.07], [-8.42, 2.45, 36.79], [-2.09, -4.91, 36.82], [-7.44, 0.51, 35.98], [-3.01, -3.05, 35.9], [-6.85, 2.21, 34.64], [-9.18, 2.04, 34.6], [-7.82, 4.16, 33.78], [-8.25, 0.18, 33.73], [-8.4, 2.44, 32.44], [-2.08, -4.91, 32.4], [-7.43, 0.5, 31.59], [-3.01, -3.05, 31.53], [-6.83, 2.22, 30.29], [-9.18, 2.04, 30.23], [-7.81, 4.17, 29.4], [-8.22, 0.18, 29.42], [-8.37, 2.41, 28.16], [-2.05, -4.92, 28.0], [-7.36, 0.53, 27.25], [-2.88, -3.01, 27.14], [-0.87, 0.36, 38.92], [-3.22, 0.12, 38.98], [-5.83, -9.04, 38.28], [-2.25, -1.74, 38.07], [-2.43, 0.57, 36.79], [-4.08, -1.15, 36.82], [-1.45, -1.37, 35.98], [-5.0, 0.71, 35.9], [-0.86, 0.33, 34.64], [-3.2, 0.16, 34.6], [-5.83, -9.01, 33.78], [-2.27, -1.7, 33.73], [-2.42, 0.56, 32.44], [-4.07, -1.14, 32.4], [-1.46, -1.38, 31.58], [-5.0, 0.72, 31.53], [-0.87, 0.33, 30.28], [-3.21, 0.15, 30.2], [-5.83, -9.01, 29.36], [-2.27, -1.71, 29.33], [-2.43, 0.54, 28.11], [-4.05, -1.16, 27.82], [-1.3, -1.36, 27.18], [-4.98, 0.81, 27.19], [-6.85, -7.17, 38.92], [-9.2, -7.4, 38.98], [-7.83, -5.28, 38.28], [-4.25, 2.03, 38.07], [-8.42, -6.96, 36.79], [-6.08, 2.61, 36.82], [-3.45, 2.39, 35.98], [-7.0, 4.47, 35.9], [-6.85, -7.19, 34.64], [-9.18, -7.36, 34.6], [-7.82, -5.25, 33.78], [-4.26, 2.06, 33.73], [-8.4, -6.96, 32.44], [-6.07, 2.62, 32.4], [-3.45, 2.39, 31.57], [-7.0, 4.48, 31.54], [-6.86, -7.19, 30.25], [-9.19, -7.34, 30.19], [-7.8, -5.24, 29.36], [-4.27, 2.08, 29.36], [-8.43, -6.95, 27.98], [-6.09, 2.64, 27.95], [-7.39, -8.84, 27.22], [-7.02, 4.56, 27.3], [-2.86, -5.29, 38.92], [-5.21, -5.52, 38.98], [-3.83, -3.4, 38.28], [-4.25, -7.38, 38.07], [-4.43, -5.08, 36.79], [-6.08, -6.79, 36.82], [-3.45, -7.02, 35.98], [-7.0, -4.93, 35.9], [-2.86, -5.31, 34.64], [-5.19, -5.48, 34.6], [-3.83, -3.37, 33.78], [-4.26, -7.35, 33.73], [-4.41, -5.08, 32.44], [-6.07, -6.79, 32.4], [-3.46, -7.03, 31.58], [-7.0, -4.93, 31.53], [-2.86, -5.32, 30.28], [-5.2, -5.48, 30.19], [-3.8, -3.37, 29.35], [-4.27, -7.35, 29.32], [-4.38, -5.1, 28.07], [-6.05, -6.78, 27.9], [-3.32, -7.02, 27.12], [-6.99, -4.88, 27.23], [-4.86, -1.53, 38.92], [-7.21, -1.76, 38.98], [-5.83, 0.37, 38.28], [-6.25, -3.62, 38.07], [-6.42, -1.31, 36.79], [-8.07, -3.03, 36.82], [-5.44, -3.25, 35.98], [-9.0, -1.17, 35.9], [-4.85, -1.55, 34.64], [-7.19, -1.72, 34.6], [-5.83, 0.39, 33.78], [-6.26, -3.59, 33.73], [-6.41, -1.32, 32.44], [-8.06, -3.03, 32.4], [-5.44, -3.26, 31.57], [-9.0, -1.17, 31.54], [-4.83, -1.56, 30.26], [-7.18, -1.73, 30.22], [-5.8, 0.4, 29.37], [-6.23, -3.57, 29.35], [-6.37, -1.35, 28.11], [-8.06, -3.02, 27.94], [-5.3, -3.21, 27.14], [-8.96, -1.1, 27.3]], "relaxed_positions_A": [[-5.99, -2.41, 7.73], [-3.99, -1.29, 7.1], [-7.98, -5.66, 9.16], [-5.99, -4.24, 9.27], [-5.99, -2.81, 11.26], [-7.98, -1.39, 11.22], [-7.98, -5.64, 13.23], [-5.99, -4.23, 13.23], [-5.99, -2.82, 15.23], [-7.98, -1.41, 15.23], [-7.98, -5.64, 17.22], [-5.99, -4.23, 17.22], [-5.99, -2.82, 19.22], [-7.98, -1.41, 19.22], [-7.96, -5.67, 21.29], [-6.0, -4.17, 21.28], [-5.99, -2.58, 23.2], [-8.08, -1.35, 23.18], [-7.95, -6.31, 25.51], [-6.13, -4.2, 25.07], [-5.99, 3.24, 7.73], [-7.99, -6.93, 7.1], [-7.98, -0.01, 9.16], [-5.99, 1.41, 9.27], [-5.99, 2.83, 11.26], [-7.98, 4.25, 11.22], [-7.98, 0.0, 13.23], [-5.99, 1.41, 13.23], [-5.99, 2.82, 15.23], [-7.98, 4.23, 15.23], [-7.98, 0.0, 17.22], [-5.99, 1.41, 17.22], [-5.99, 2.82, 19.22], [-7.98, 4.23, 19.22], [-7.99, 0.03, 21.18], [-5.99, 1.42, 21.21], [-5.95, 2.71, 23.32], [-7.96, 4.08, 23.12], [-8.59, -0.03, 25.15], [-6.04, 0.96, 25.04], [-2.0, -2.41, 7.73], [-7.99, 4.36, 7.1], [-3.99, -5.66, 9.16], [-2.0, -4.24, 9.27], [-1.99, -2.81, 11.26], [-3.99, -1.39, 11.22], [-3.99, -5.64, 13.23], [-2.0, -4.23, 13.23], [-2.0, -2.82, 15.23], [-3.99, -1.41, 15.23], [-3.99, -5.64, 17.22], [-2.0, -4.23, 17.22], [-2.0, -2.82, 19.22], [-3.99, -1.41, 19.22], [-4.02, -5.61, 21.19], [-2.02, -4.25, 21.15], [-2.09, -2.73, 23.02], [-3.95, -1.23, 23.29], [-4.14, -5.62, 25.21], [-2.36, -3.96, 25.05], [-5.99, -8.05, 7.73], [-3.99, -6.93, 7.1], [-3.99, -0.01, 9.16], [-2.0, 1.41, 9.27], [-5.99, -8.46, 11.26], [-7.98, -7.04, 11.22], [-3.99, 0.0, 13.23], [-2.0, 1.41, 13.23], [-5.99, -8.47, 15.23], [-7.98, -7.06, 15.23], [-3.99, 0.0, 17.22], [-2.0, 1.41, 17.22], [-5.99, -8.47, 19.22], [-7.98, -7.06, 19.22], [-4.0, 0.03, 21.2], [-1.95, 1.35, 21.14], [-5.85, -8.48, 23.03], [-7.9, -7.22, 23.26], [-3.48, 0.04, 25.42], [-5.54, -9.72, 25.07], [-9.98, -2.41, 7.73], [-7.99, -1.29, 7.1], [-7.98, 5.63, 9.16], [-9.98, -4.24, 9.27], [-9.98, -2.81, 11.26], [-3.99, -7.04, 11.22], [0.0, 0.0, 13.23], [-9.98, -4.23, 13.23], [-9.98, -2.82, 15.23], [-3.99, -7.06, 15.23], [0.0, 0.0, 17.22], [-9.98, -4.23, 17.22], [-9.98, -2.82, 19.22], [-3.99, -7.06, 19.22], [-7.92, 5.6, 21.22], [-9.96, -4.26, 21.19], [-9.99, -2.83, 23.17], [-3.95, -7.01, 23.18], [-7.89, 5.36, 25.17], [-9.84, -4.64, 24.82], [-8.86, -3.42, 38.98], [-11.21, -3.66, 39.04], [-9.83, -1.53, 38.34], [-10.25, -5.51, 38.13], [-10.43, -3.21, 36.84], [-4.09, -10.57, 36.88], [-9.45, -5.15, 36.03], [-5.02, -8.71, 35.95], [-8.85, -3.45, 34.69], [-11.19, -3.62, 34.66], [-9.83, -1.5, 33.84], [-10.26, -5.48, 33.78], [-10.41, -3.22, 32.5], [-4.08, -10.57, 32.46], [-9.44, -5.16, 31.64], [-5.04, -8.7, 31.57], [-8.85, -3.45, 30.31], [-11.2, -3.62, 30.27], [-9.79, -1.48, 29.44], [-10.21, -5.46, 29.4], [-10.4, -3.2, 28.18], [-4.08, -10.52, 28.02], [-9.44, -5.0, 27.15], [-5.05, -8.64, 27.16], [-6.86, 2.22, 38.98], [-9.22, 1.99, 39.04], [-7.84, 4.11, 38.34], [-8.25, 0.13, 38.13], [-8.43, 2.43, 36.84], [-2.1, -4.93, 36.88], [-7.45, 0.5, 36.03], [-3.02, -3.07, 35.95], [-6.86, 2.2, 34.69], [-9.19, 2.03, 34.66], [-7.84, 4.14, 33.84], [-8.27, 0.16, 33.78], [-8.42, 2.43, 32.5], [-2.09, -4.92, 32.46], [-7.44, 0.48, 31.64], [-3.03, -3.06, 31.56], [-6.84, 2.2, 30.31], [-9.2, 2.02, 30.27], [-7.81, 4.16, 29.43], [-8.21, 0.17, 29.44], [-8.37, 2.39, 28.17], [-2.06, -4.93, 28.02], [-7.35, 0.52, 27.25], [-2.89, -3.01, 27.17], [-0.88, 0.34, 38.98], [-3.23, 0.11, 39.04], [-5.84, -9.06, 38.34], [-2.27, -1.75, 38.13], [-2.44, 0.55, 36.84], [-4.09, -1.16, 36.88], [-1.46, -1.39, 36.03], [-5.02, 0.69, 35.95], [-0.87, 0.32, 34.69], [-3.21, 0.15, 34.66], [-5.84, -9.03, 33.84], [-2.28, -1.72, 33.78], [-2.43, 0.55, 32.5], [-4.08, -1.16, 32.46], [-1.47, -1.4, 31.63], [-5.01, 0.7, 31.57], [-0.89, 0.31, 30.29], [-3.22, 0.13, 30.24], [-5.83, -9.02, 29.4], [-2.26, -1.73, 29.34], [-2.45, 0.53, 28.11], [-4.08, -1.16, 27.88], [-1.3, -1.37, 27.21], [-4.96, 0.82, 27.18], [-6.86, -7.19, 38.98], [-9.22, -7.42, 39.04], [-7.84, -5.29, 38.34], [-4.26, 2.01, 38.13], [-8.43, -6.97, 36.84], [-6.09, 2.6, 36.88], [-3.46, 2.38, 36.03], [-7.01, 4.46, 35.95], [-6.86, -7.21, 34.69], [-9.19, -7.38, 34.66], [-7.84, -5.27, 33.84], [-4.28, 2.04, 33.78], [-8.42, -6.98, 32.5], [-6.08, 2.6, 32.46], [-3.46, 2.37, 31.63], [-7.02, 4.47, 31.58], [-6.88, -7.21, 30.27], [-9.2, -7.36, 30.23], [-7.82, -5.26, 29.38], [-4.27, 2.07, 29.36], [-8.43, -6.96, 27.97], [-6.09, 2.64, 27.97], [-7.38, -8.84, 27.26], [-7.04, 4.55, 27.32], [-2.87, -5.3, 38.98], [-5.22, -5.54, 39.04], [-3.85, -3.41, 38.34], [-4.26, -7.4, 38.13], [-4.44, -5.09, 36.84], [-6.09, -6.81, 36.88], [-3.46, -7.03, 36.03], [-7.01, -4.95, 35.95], [-2.87, -5.33, 34.69], [-5.2, -5.5, 34.66], [-3.84, -3.39, 33.84], [-4.28, -7.37, 33.78], [-4.42, -5.1, 32.5], [-6.08, -6.8, 32.46], [-3.47, -7.04, 31.63], [-7.01, -4.94, 31.56], [-2.88, -5.34, 30.3], [-5.2, -5.5, 30.23], [-3.8, -3.39, 29.38], [-4.27, -7.37, 29.33], [-4.39, -5.11, 28.07], [-6.08, -6.77, 27.99], [-3.29, -7.02, 27.16], [-6.98, -4.86, 27.25], [-4.87, -1.54, 38.98], [-7.22, -1.77, 39.04], [-5.84, 0.35, 38.34], [-6.26, -3.63, 38.13], [-6.44, -1.33, 36.84], [-8.09, -3.05, 36.88], [-5.45, -3.27, 36.03], [-9.01, -1.19, 35.95], [-4.86, -1.56, 34.69], [-7.2, -1.74, 34.66], [-5.84, 0.38, 33.84], [-6.27, -3.6, 33.78], [-6.42, -1.33, 32.5], [-8.08, -3.04, 32.46], [-5.45, -3.28, 31.63], [-9.02, -1.18, 31.59], [-4.85, -1.59, 30.27], [-7.19, -1.74, 30.26], [-5.8, 0.39, 29.4], [-6.22, -3.59, 29.35], [-6.37, -1.36, 28.12], [-8.08, -3.02, 28.0], [-5.3, -3.22, 27.15], [-8.95, -1.11, 27.3]], "largest_force_eV_per_A": 0.019}, "run_times": ["structure search with the learned potential PET-MAD and D3 (244 atoms): 438 s on 16 vCPUs (AMD EPYC).", "r²SCAN+rVV10 potentials and edges of a bulk crystal in our DFT code (2 atoms): 5 s on 16 vCPUs (Intel Xeon).", "HSE06 band edges of a bulk crystal in our DFT code (2 atoms): 6 s on 16 vCPUs (AMD EPYC).", "r²SCAN+rVV10 relaxation of a slab in our DFT code, 3 runs (100 to 244 atoms): 90 to 1,000 s each on 16 vCPUs (AMD EPYC).", "r²SCAN+rVV10 single point of a slab in our DFT code (244 atoms): 1,038 s on 60 vCPUs (Intel Xeon).", "r²SCAN+rVV10 single point of a slab in our DFT code, 2 runs (100 to 144 atoms): 168 to 251 s each on 16 vCPUs (AMD EPYC)."]}